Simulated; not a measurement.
{"formula": "Zr4IrBi2", "space_group": "I4/mcm", "property": "Bader charges", "method": {"name": "r²SCAN, with Bader's analysis of the density", "program": "our DFT code", "known_error": "In our tests on over 100 crystals, our DFT code's and VASP's mean charges of an element differed by 0.01 e in the median, and by about 0.3 e at most, in perchlorates, where our DFT code's match a calculation with all the electrons."}, "notes": ["A Bader charge is not an oxidation state: in a salt it's usually smaller, and in an alloy it also counts how the atoms share the space.", "Our own script averages the atoms' charges, and gives any maximum of the density on a bond between two like atoms of a non-metal or metalloid to those atoms.", "Electrons between the atoms, as in an electride, count as an atom's unless the density has a maximum there.", "The values leave out spin–orbit coupling."], "values": {"mean_charges_e": {"Zr": 1.23, "Ir": -2.26, "Bi": -1.33}, "mean_basin_volumes_Å3": {"Zr": 17.1, "Ir": 24.2, "Bi": 37.9}}, "structure": {"cell": {"a": 11.212, "c": 5.363}, "sites": [["Zr", "16k", 0.0837, 0.2022, 0], ["Ir", "4a", 0, 0, 0.25], ["Bi", "8h", 0.1419, 0.6419, 0]], "relaxed_in": "r²SCAN", "starting_structure": "a guess, made by putting other elements into a structure that a learned potential had relaxed, and scaling its cell"}, "ground_state": {"method": "r²SCAN", "program": "our DFT code", "energy_above_hull_meV_per_atom": 0, "magnetic_order": "none"}, "run_times": {"this_property": ["Our DFT code, r²SCAN single point with Bader charges (14 atoms, 320 k-points): 57 s on 4 vCPUs (AMD EPYC)."]}}